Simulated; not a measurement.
{"formula": "AgSe2O5", "space_group": "C2/c", "property": "phonon spectrum", "method": {"name": "harmonic phonons by finite displacements in r²SCAN+rVV10", "program": "The DFT code for the forces and phonopy 4.13 for the interpolation, with our own scripts for the force constants and sums", "known_error": "In our tests of r²SCAN on magnetic insulators, mostly with a U, the highest optical frequency at Γ, without any longitudinal shift, was typically 1% from the measured one and at worst 35% (17 crystals), and the entropy, which lacks the spins' part, up to 22% too low (4)."}, "notes": ["The force constants are from frozen waves at 6 distinct wavevectors, on a superlattice that is at least 11 Å across.", "The LO–TO splitting is from Born charges and ε∞ found by perturbation theory with PBEsol+U, on the crystal as relaxed in PBEsol+U, with a U of 5 eV on Ag, so the longitudinal modes and the highest frequency are less sure than the rest.", "The optical frequencies at Γ are without the shift of the longitudinal modes.", "The sums over the modes are given whether or not the crystal survives to each temperature, and leave out anharmonicity, thermal expansion and the spins' part.", "An instability between the calculated wavevectors could be missed, as could a weak one to a uniform strain.", "The Debye temperature is that of a Debye spectrum with the same mean frequency, and can lie far from the usual one, which rests on the sound waves.", "Wavevectors q are in the reciprocal axes of the conventional cell.", "The remaining notes are on the crystal's structure and ground state.", "Without a U, the gap in r²SCAN+rVV10 of a compound with moments on an open d shell can be several times too narrow.", "r²SCAN+rVV10 can choose the wrong magnetic order, or give one to a crystal that really has none."], "caution": "Some of these results are doubtful; see the notes after them.", "structure": {"cell": {"a": 12.396, "b": 5.534, "c": 7.42, "beta": 110.56}, "sites": [["Ag", "4a", 0, 0, 0], ["Se", "8f", 0.1418, 0.4314, 0.3307], ["O", "4e", 0, 0.5765, 0.25], ["O", "8f", 0.1333, 0.2492, 0.1468], ["O", "8f", 0.1325, 0.2451, 0.5038]], "relaxed_in": "r²SCAN+rVV10", "starting_structure": "a guess, made by putting other elements into another crystal's structure, and relaxing or resizing it with learned potentials"}, "values": {"has_imaginary_modes": false, "highest_frequency_cm-1": 839, "optical_frequencies_at_gamma_cm-1": [56, 76, 79, 87, 92, 97, 117, 121, 122, 129, 141, 148, 170, 170, 179, 231, 243, 264, 284, 288, 296, 315, 329, 330, 335, 375, 381, 382, 388, 399, 407, 416, 448, 487, 487, 495, 500, 730, 737, 740, 769, 807, 816, 820, 834], "highest_longitudinal_frequency_at_gamma_cm-1": 839, "frequencies_at_zone_boundary_cm-1": {"q = (0, 0, 1/2)": [36, 36, 48, 48, 62, 62, 94, 94, 98, 98, 111, 111, 149, 149, 167, 167, 176, 176, 238, 238, 257, 257, 318, 318, 328, 328, 339, 339, 349, 349, 392, 392, 411, 411, 433, 433, 488, 488, 497, 497, 744, 744, 761, 761, 818, 818, 827, 827], "q = (1, 0, 0)": [39, 39, 56, 67, 68, 71, 78, 91, 104, 115, 124, 127, 128, 141, 146, 163, 164, 185, 226, 244, 266, 277, 283, 294, 302, 317, 348, 352, 383, 385, 387, 390, 394, 414, 420, 453, 478, 487, 500, 547, 730, 738, 748, 761, 812, 814, 815, 834], "q = (1/2, 1/2, 1/2)": [41, 56, 59, 70, 72, 74, 82, 92, 92, 110, 115, 121, 131, 134, 152, 161, 202, 202, 222, 226, 248, 251, 294, 315, 317, 321, 353, 355, 358, 371, 385, 386, 409, 416, 425, 430, 481, 494, 496, 516, 743, 746, 749, 753, 814, 819, 824, 827], "q = (1, 0, 1/2)": [46, 46, 56, 56, 69, 69, 97, 97, 104, 104, 107, 107, 154, 154, 167, 167, 172, 172, 237, 237, 249, 249, 297, 297, 309, 309, 353, 353, 369, 369, 387, 387, 410, 410, 435, 435, 492, 492, 508, 508, 750, 750, 755, 755, 813, 813, 826, 826], "q = (1/2, 1/2, 0)": [47, 54, 61, 68, 68, 75, 78, 89, 93, 103, 107, 112, 145, 148, 153, 156, 176, 207, 226, 243, 247, 273, 287, 289, 318, 334, 346, 355, 364, 375, 382, 393, 400, 414, 416, 436, 483, 497, 503, 522, 723, 748, 748, 756, 800, 818, 833, 834]}, "dispersion_cm-1": {"(ζ, 0, 0)": {"ζ = 0": [0, 0, 0, 56, 76, 79, 87, 92, 102, 117, 121, 122, 129, 141, 148, 170, 170, 180, 234, 243, 264, 284, 288, 296, 318, 329, 335, 362, 375, 381, 384, 388, 399, 407, 416, 450, 487, 495, 500, 528, 730, 737, 740, 769, 807, 816, 821, 834], "ζ = 1/2*": [26, 34, 46, 60, 76, 77, 81, 82, 107, 114, 123, 125, 129, 142, 146, 166, 166, 182, 228, 246, 265, 281, 294, 295, 301, 318, 349, 357, 378, 380, 388, 388, 397, 410, 418, 451, 487, 490, 498, 538, 729, 738, 744, 765, 809, 815, 818, 835], "ζ = 1": [39, 39, 56, 67, 68, 71, 78, 91, 104, 115, 124, 127, 128, 141, 146, 163, 164, 185, 226, 244, 266, 277, 283, 294, 302, 317, 348, 352, 383, 385, 387, 390, 394, 414, 420, 453, 478, 487, 500, 547, 730, 738, 748, 761, 812, 814, 815, 834]}, "(0, ζ, 0)": {"ζ = 0": [0, 0, 0, 56, 77, 80, 87, 92, 97, 117, 121, 122, 129, 142, 148, 170, 170, 179, 231, 243, 265, 288, 289, 296, 315, 329, 330, 341, 375, 382, 382, 388, 399, 408, 416, 448, 487, 487, 500, 503, 730, 737, 740, 770, 807, 816, 820, 839], "ζ = 1/2*": [33, 49, 60, 68, 68, 74, 78, 90, 95, 102, 107, 118, 144, 149, 152, 156, 178, 207, 224, 243, 248, 274, 284, 299, 304, 338, 345, 357, 365, 374, 382, 394, 400, 414, 417, 437, 479, 498, 500, 526, 723, 747, 751, 755, 802, 816, 833, 834], "ζ = 1": [39, 39, 56, 67, 68, 71, 78, 91, 104, 115, 124, 127, 128, 141, 146, 163, 164, 185, 226, 244, 266, 277, 283, 294, 302, 317, 348, 352, 383, 385, 387, 390, 394, 414, 420, 453, 478, 487, 500, 547, 730, 738, 748, 761, 812, 814, 815, 834]}, "(0, 0, ζ)": {"ζ = 0": [0, 0, 0, 57, 76, 79, 87, 92, 98, 117, 121, 126, 129, 141, 148, 170, 170, 179, 231, 243, 264, 284, 288, 296, 318, 329, 330, 335, 375, 381, 383, 388, 399, 407, 416, 448, 487, 488, 495, 500, 730, 740, 768, 769, 807, 816, 821, 834], "ζ = 1/4*": [19, 20, 35, 55, 65, 74, 93, 94, 96, 109, 110, 118, 143, 146, 156, 172, 174, 176, 230, 247, 254, 270, 305, 306, 323, 330, 332, 338, 361, 365, 389, 391, 408, 414, 415, 444, 486, 493, 493, 500, 735, 743, 765, 766, 813, 817, 821, 834], "ζ = 1/2": [36, 36, 48, 48, 62, 62, 94, 94, 98, 98, 111, 111, 149, 149, 167, 167, 176, 176, 238, 238, 257, 257, 318, 318, 328, 328, 339, 339, 349, 349, 392, 392, 411, 411, 433, 433, 488, 488, 497, 497, 744, 744, 761, 761, 818, 818, 827, 827]}}, "density_of_states": {"bin_width_cm-1": 50, "percent_of_modes": [4, 15, 10, 8, 6, 6, 8, 10, 8, 6, 3, 0, 0, 0, 5, 4, 8]}, "mean_frequency_cm-1": 339, "mean_frequency_by_element_cm-1": {"Ag": 136, "Se": 246, "O": 417}, "debye_temperature_of_the_mean_frequency_K": 651, "widest_gap_cm-1": 176, "branch_groups": [{"branches": 36, "range_cm-1": [0, 453], "kinetic_energy_percent": {"O": 54, "Se": 29, "Ag": 17}}, {"branches": 4, "range_cm-1": [475, 547], "kinetic_energy_percent": {"O": 90}}, {"branches": 4, "range_cm-1": [723, 770], "kinetic_energy_percent": {"O": 81, "Se": 19}}, {"branches": 4, "range_cm-1": [800, 839], "kinetic_energy_percent": {"O": 89, "Se": 11}}], "zero_point_energy_meV_per_atom": 63.1, "vibrational_free_energy_meV_per_atom": {"50 K": 63, "100 K": 60, "200 K": 47, "298 K": 26, "600 K": -74, "1000 K": -263}, "vibrational_entropy_J_per_K_mol_atoms": {"50 K": 3.1, "100 K": 8.0, "200 K": 16.8, "298 K": 23.9, "600 K": 38.9, "1000 K": 51.0}, "isochoric_heat_capacity_J_per_K_mol_atoms": {"50 K": 4.9, "100 K": 9.6, "200 K": 15.9, "298 K": 19.3, "600 K": 23.1, "1000 K": 24.2}, "isochoric_specific_heat_at_298_K_J_per_g_K": 0.447, "mean_on_site_force_constant_N_per_m": {"Ag": 193, "Se": 490, "O": 216}, "rms_displacement_along_one_axis_at_298_K_Å": null, "rms_displacement_along_one_axis_at_0_K_Å": null, "rms_displacement_by_axis_at_298_K_Å": null}, "ground_state": {"method": "r²SCAN+rVV10", "program": "dft", "energy_above_hull_meV_per_atom": 6, "magnetic_order": "antiferromagnetic"}, "notes_on_the_results": {"notes": ["No mode is imaginary at the wavevectors that were calculated. Between them the interpolation dips to 22i cm⁻¹ in a few modes, which is probably its own error. Calculated directly at q = (0, 1/4, 0), where it gave 22i, the lowest mode is 24 cm⁻¹.", "The zone's boundary is listed only where a wave doubles the cell. The softest mode there has 44% of its kinetic energy on Ag, 31% on Se and 25% on O.", "The displacements are unsettled and may be far off, and the sums at 50 to 200 K are less sure than the rest, since they rest on the longest waves, which the interpolation makes too soft.", "The forces are those of its calculated antiferromagnetic order at 0 K.", "The dispersion's lines are in the reciprocal axes of the conventional cell, and run from Γ up to the wave that doubles the primitive cell. A point with * is interpolated, which is least sure for the lowest branches, and can make a real mode imaginary. At ζ = 0 the longitudinal modes have their shift for that direction. Here the interpolation may well make the lowest modes too soft."]}, "run_times": {"this_property": ["r²SCAN+rVV10 single point, 120 runs (spin-polarised): from 40 s (32 atoms, 144 k-points) to 3.6 min (64 atoms, 72 k-points) on 16 vCPUs, summing to 4.1 h.", "r²SCAN+rVV10 single point, 13 runs (128 atoms, 30 k-points, spin-polarised): 4.3 to 6.0 min each on 32 vCPUs, summing to 65 min.", "PBEsol+U single point, 2 runs (32 atoms, 18 k-points, spin-polarised): 18 to 22 s each on 4 vCPUs (AMD EPYC).", "PBEsol+U single point (32 atoms, 96 k-points, spin-polarised): 24 s on 16 vCPUs (AMD EPYC).", "PBEsol+U search for the lowest filling of the orbitals (32 atoms, 9 k-points, spin-polarised, light settings): 36 s on 4 vCPUs (AMD EPYC).", "PBEsol+U relaxation, 2 runs (32 atoms, spin-polarised): 28 s (80 k-points, 2 steps) and 41 s (48 k-points, 11 steps) on 16 vCPUs (AMD EPYC).", "PBEsol+U single point with band energies, 2 runs (32 atoms, 80 k-points, spin-polarised): 37 s (bands at 43 k-points) and 64 s (bands at 102 k-points) on 16 vCPUs (AMD EPYC).", "PBEsol+U DFPT permittivity and Born charges with their ground state (32 atoms, 80 k-points, 320-point k-mesh for the field's response in a reduced basis, spin-polarised): 24 min on 32 vCPUs (Intel Xeon).", "phonopy, phonon spectrum and thermal properties from given force constants (16 atoms): 6 s on 4 vCPUs (AMD EPYC).", "phonopy, phonon density of states from given force constants (16 atoms): 4 s on 4 vCPUs (AMD EPYC).", "phonopy, phonon dispersion from given force constants (16 atoms): 2 s on 4 vCPUs (AMD EPYC).", "Together these used 113 vCPU-hours."]}}